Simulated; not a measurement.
{"material": "amorphous Si₈₉Al₁₁ oxynitride with 30% N", "family": "silicate, aluminate and oxynitride glasses", "design": {"Al": 11, "Mg": 0, "Sr": 0, "La": 0, "Y": 0, "Sc": 0, "Ta": 0, "Ti": 0, "nitrogen": 30}, "nominal_atomic_percent": {"Si": 33.07, "Al": 4.09, "O": 43.99, "N": 18.85}, "method": "One small cell of this glass, which a learned potential quenched from the melt. r²SCAN in the DFT code relaxed the atoms without spin, in a cell whose volume the potential had set, and HSE06 was run on the result. A gap lies between a cell's highest filled and lowest empty levels at Γ, so tail and defect states count. The formation energy is from the elements' crystals and O₂ and N₂ molecules, with no correction. The quench is many orders of magnitude faster than any real melt's, and the glass has no hydrogen or pores, so a deposited film may be denser or lighter. This composition may crystallise, unmix or lose nitrogen when it is really melted.", "check_against_measurements": "None of these values has been checked against measurements.", "atoms_in_the_cell": {"Al": 3, "N": 15, "O": 36, "Si": 27}, "shows_crystalline_order": false, "formation_energy_ev_per_atom": -2.299, "r2scan_gap_ev": 4.874, "hse06_gap_ev": 5.871, "relaxation": {"converged": true, "steps": 7, "energy_change_ev": -0.092, "largest_force_left_ev_per_angstrom": 0.026}, "structure_from_the_learned_potential": {"cubic_cell_side_angstrom": 10.163, "positions_angstrom": {"Al": [[5.16, 6.652, 3.779], [6.819, 6.866, 0.737], [8.268, 9.535, 1.539]], "N": [[5.839, 6.509, 9.322], [1.293, 5.323, 2.637], [3.713, 2.354, 6.324], [0.934, 8.04, 2.217], [0.272, 9.579, 4.441], [4.266, 5.23, 3.013], [6.736, 6.772, 4.853], [2.565, 6.523, 6.223], [2.845, 9.638, 6.078], [4.982, 4.872, 7.13], [2.334, 0.164, 3.236], [1.626, 4.127, 5.033], [6.769, 3.728, 9.21], [5.968, 3.039, 1.928], [6.789, 8.422, 7.447]], "O": [[7.973, 0.153, 5.839], [8.82, 7.912, 5.899], [7.306, 5.291, 1.129], [8.516, 2.996, 1.18], [1.395, 3.044, 7.521], [3.439, 0.69, 8.478], [4.267, 7.564, 7.43], [7.498, 5.81, 7.335], [9.279, 4.027, 3.706], [6.505, 2.813, 6.754], [8.946, 3.035, 7.768], [8.893, 6.597, 2.912], [0.155, 5.275, 6.96], [4.953, 9.073, 9.531], [4.159, 7.842, 4.535], [7.962, 8.137, 0.631], [5.422, 3.541, 4.595], [1.326, 1.55, 5.483], [7.34, 0.963, 8.267], [5.371, 0.273, 6.637], [3.772, 0.779, 0.971], [0.422, 4.343, 9.44], [0.544, 2.494, 2.722], [5.172, 0.782, 3.198], [2.78, 5.306, 8.535], [6.253, 7.27, 2.451], [9.827, 0.139, 1.785], [2.346, 9.065, 10.146], [2.747, 4.542, 0.726], [8.044, 8.92, 3.535], [0.522, 6.677, 4.694], [6.983, 0.48, 1.31], [3.224, 7.023, 1.479], [3.484, 2.651, 2.911], [1.218, 6.686, 10.047], [7.888, 1.725, 3.364]], "Si": [[7.419, 2.592, 8.072], [9.031, 2.713, 2.707], [0.783, 3.929, 3.53], [6.307, 5.188, 8.313], [3.647, 1.051, 2.575], [7.096, 3.772, 0.793], [7.571, 7.298, 3.48], [4.808, 3.635, 3.082], [5.115, 3.398, 6.178], [3.645, 10.008, 9.841], [8.879, 9.275, 4.987], [6.497, 1.464, 2.461], [1.176, 5.657, 5.744], [1.76, 5.179, 9.766], [2.068, 2.832, 6.079], [0.343, 6.682, 3.082], [0.773, 9.654, 2.755], [1.762, 0.136, 4.889], [6.905, 10.097, 7.065], [1.916, 7.776, 0.851], [0.098, 3.93, 7.903], [2.927, 5.495, 2.041], [3.377, 8.01, 5.904], [3.662, 5.905, 7.37], [7.435, 7.148, 6.38], [5.552, 7.959, 8.523], [3.844, 0.71, 6.898]]}}, "structure_relaxed_by_dft": {"cubic_cell_side_angstrom": 10.163, "positions_angstrom": {"Al": [[5.155, 6.651, 3.772], [6.841, 6.866, 0.74], [8.268, 9.545, 1.455]], "N": [[5.823, 6.506, 9.337], [1.275, 5.318, 2.615], [3.717, 2.344, 6.316], [0.917, 8.045, 2.211], [0.264, 9.589, 4.44], [4.271, 5.218, 2.988], [6.713, 6.787, 4.867], [2.59, 6.505, 6.214], [2.864, 9.64, 6.061], [4.982, 4.863, 7.144], [2.317, 0.17, 3.226], [1.622, 4.121, 5.018], [6.796, 3.731, 9.217], [5.974, 3.023, 1.94], [6.8, 8.425, 7.462]], "O": [[7.983, 0.149, 5.864], [8.819, 7.896, 5.898], [7.289, 5.285, 1.161], [8.512, 3.0, 1.19], [1.411, 3.06, 7.497], [3.411, 0.673, 8.48], [4.277, 7.555, 7.426], [7.491, 5.816, 7.343], [9.257, 4.041, 3.705], [6.511, 2.798, 6.745], [8.953, 3.046, 7.735], [8.881, 6.601, 2.923], [0.177, 5.282, 6.949], [4.957, 9.078, 9.53], [4.149, 7.848, 4.524], [7.974, 8.136, 0.574], [5.403, 3.563, 4.604], [1.323, 1.542, 5.472], [7.369, 0.976, 8.287], [5.378, 0.279, 6.694], [3.805, 0.786, 0.972], [0.418, 4.339, 9.421], [0.529, 2.49, 2.742], [5.177, 0.776, 3.212], [2.767, 5.325, 8.534], [6.267, 7.281, 2.453], [9.811, 0.138, 1.77], [2.352, 9.064, 0.009], [2.75, 4.541, 0.71], [8.044, 8.923, 3.553], [0.55, 6.687, 4.677], [6.961, 0.475, 1.296], [3.21, 7.02, 1.49], [3.484, 2.639, 2.926], [1.211, 6.682, 10.06], [7.888, 1.724, 3.369]], "Si": [[7.432, 2.6, 8.065], [9.02, 2.719, 2.719], [0.755, 3.936, 3.524], [6.309, 5.191, 8.333], [3.659, 1.04, 2.582], [7.1, 3.768, 0.813], [7.561, 7.314, 3.5], [4.81, 3.626, 3.08], [5.123, 3.396, 6.182], [3.642, 10.003, 9.848], [8.87, 9.263, 4.996], [6.5, 1.447, 2.466], [1.193, 5.666, 5.73], [1.746, 5.179, 9.768], [2.071, 2.827, 6.051], [0.332, 6.679, 3.064], [0.746, 9.658, 2.752], [1.761, 0.127, 4.881], [6.923, 10.102, 7.089], [1.91, 7.77, 0.86], [0.111, 3.937, 7.886], [2.922, 5.489, 2.03], [3.396, 8.005, 5.9], [3.664, 5.907, 7.387], [7.434, 7.152, 6.387], [5.562, 7.96, 8.534], [3.844, 0.71, 6.908]]}}, "run_times": ["a learned potential's quench at 7 K/ps in LAMMPS, 4 melts to a run, 4 runs (398 to 401 atoms): 5,155 to 5,351 s each on 4 vCPUs (AMD EPYC).", "a learned potential's quench of 6 small cells in LAMMPS (81 atoms): 333 s on 4 vCPUs (AMD EPYC).", "r²SCAN relaxation, 6 runs (78 to 83 atoms): 16 to 47 s each on 16 vCPUs (AMD EPYC, Intel Xeon).", "r²SCAN single point, 6 runs (78 to 83 atoms): 5 to 10 s each on 16 vCPUs (AMD EPYC, Intel Xeon).", "HSE06 single point, 6 runs (78 to 83 atoms): 10 to 13 s each on 16 vCPUs (AMD EPYC)."]}